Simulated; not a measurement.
{"material": "amorphous Si₇₇Ta₂₃ oxynitride with 37% N", "family": "silicate, aluminate and oxynitride glasses", "design": {"Al": 0, "Mg": 0, "Sr": 0, "La": 0, "Y": 0, "Sc": 0, "Ta": 23, "Ti": 0, "nitrogen": 37}, "nominal_atomic_percent": {"Si": 27.65, "Ta": 8.26, "O": 40.38, "N": 23.71}, "method": "One small cell of this glass, which a learned potential quenched from the melt. r²SCAN in the DFT code relaxed the atoms without spin, in a cell whose volume the potential had set, and HSE06 was run on the result. A gap lies between a cell's highest filled and lowest empty levels at Γ, so tail and defect states count. The formation energy is from the elements' crystals and O₂ and N₂ molecules, with no correction. The quench is many orders of magnitude faster than any real melt's, and the glass has no hydrogen or pores, so a deposited film may be denser or lighter. This composition may crystallise, unmix or lose nitrogen when it is really melted.", "check_against_measurements": "None of these values has been checked against measurements.", "atoms_in_the_cell": {"N": 19, "O": 33, "Si": 22, "Ta": 7}, "shows_crystalline_order": false, "formation_energy_ev_per_atom": -2.116, "r2scan_gap_ev": 2.55, "hse06_gap_ev": 3.511, "relaxation": {"converged": true, "steps": 10, "energy_change_ev": -0.292, "largest_force_left_ev_per_angstrom": 0.016}, "structure_from_the_learned_potential": {"cubic_cell_side_angstrom": 10.353, "positions_angstrom": {"N": [[10.141, 9.981, 3.204], [9.834, 2.335, 1.346], [9.24, 9.88, 0.779], [8.624, 4.992, 3.447], [4.188, 2.265, 3.677], [2.287, 3.172, 1.663], [4.939, 1.008, 8.891], [5.888, 8.348, 0.949], [7.905, 2.047, 6.879], [8.409, 1.985, 3.992], [9.078, 10.06, 5.656], [2.396, 6.435, 3.275], [2.525, 5.871, 0.513], [7.476, 7.256, 9.608], [10.176, 7.405, 3.855], [0.263, 5.829, 5.719], [4.122, 2.515, 6.341], [8.768, 4.914, 0.279], [6.471, 3.484, 4.807]], "O": [[7.039, 9.998, 7.617], [8.024, 7.184, 5.12], [3.416, 8.242, 1.541], [7.591, 9.477, 2.807], [1.46, 0.507, 1.445], [0.958, 8.144, 1.353], [6.549, 2.939, 9.28], [9.594, 0.232, 8.271], [8.638, 7.074, 1.801], [4.131, 4.901, 4.839], [0.424, 5.243, 1.913], [0.821, 3.932, 10.002], [2.385, 0.074, 4.656], [4.396, 4.613, 2.335], [6.907, 0.861, 0.64], [5.039, 7.003, 3.23], [9.105, 2.707, 9.055], [2.05, 1.065, 8.603], [7.883, 4.795, 8.077], [7.317, 3.001, 2.021], [4.85, 6.228, 9.519], [5.164, 8.609, 8.657], [0.916, 2.123, 3.62], [9.855, 6.536, 8.48], [2.44, 6.237, 8.194], [3.514, 3.957, 8.961], [2.009, 7.653, 5.734], [4.458, 10.041, 6.554], [4.733, 2.363, 0.882], [0.843, 1.11, 6.54], [6.222, 0.765, 5.067], [4.744, 9.618, 3.351], [1.121, 8.919, 7.846]], "Si": [[4.732, 3.365, 4.944], [3.949, 3.037, 2.143], [4.0, 5.755, 3.45], [7.245, 2.001, 5.286], [1.071, 2.018, 1.98], [9.232, 6.145, 4.671], [1.569, 4.549, 0.955], [4.836, 8.355, 2.301], [9.163, 5.526, 1.848], [0.832, 0.192, 7.9], [8.469, 5.899, 9.178], [9.66, 3.429, 0.011], [0.362, 9.642, 1.616], [5.822, 1.776, 10.179], [1.269, 6.814, 4.553], [5.769, 7.56, 9.732], [2.235, 7.163, 1.658], [5.416, 10.009, 7.886], [7.666, 3.552, 3.516], [3.374, 5.571, 9.388], [7.783, 3.153, 8.226], [8.423, 0.366, 7.14]], "Ta": [[8.772, 8.824, 4.201], [0.578, 0.649, 4.714], [4.302, 0.501, 4.736], [1.0, 7.03, 7.338], [7.877, 8.5, 0.884], [3.548, 2.217, 8.129], [8.293, 1.18, 2.032]]}}, "structure_relaxed_by_dft": {"cubic_cell_side_angstrom": 10.353, "positions_angstrom": {"N": [[10.169, 9.954, 3.249], [9.847, 2.327, 1.317], [9.267, 9.872, 0.823], [8.629, 4.988, 3.422], [4.171, 2.282, 3.714], [2.315, 3.147, 1.592], [4.941, 1.022, 8.905], [5.924, 8.352, 0.975], [7.835, 2.012, 6.911], [8.496, 1.972, 4.041], [9.003, 10.031, 5.702], [2.415, 6.431, 3.275], [2.519, 5.861, 0.495], [7.473, 7.265, 9.594], [10.177, 7.428, 3.872], [0.258, 5.852, 5.738], [4.142, 2.514, 6.366], [8.758, 4.905, 0.258], [6.501, 3.446, 4.805]], "O": [[7.021, 9.952, 7.686], [8.009, 7.18, 5.059], [3.453, 8.207, 1.499], [7.619, 9.546, 2.798], [1.485, 0.478, 1.446], [0.982, 8.126, 1.368], [6.558, 2.961, 9.312], [9.568, 0.224, 8.313], [8.707, 7.075, 1.744], [4.161, 4.92, 4.866], [0.426, 5.209, 1.896], [0.81, 3.931, 9.971], [2.317, 0.2, 4.68], [4.407, 4.602, 2.351], [6.969, 0.867, 0.618], [5.051, 6.99, 3.225], [9.107, 2.707, 9.031], [2.027, 1.088, 8.521], [7.86, 4.789, 8.048], [7.313, 2.918, 2.074], [4.85, 6.231, 9.551], [5.112, 8.62, 8.708], [0.941, 2.197, 3.552], [9.841, 6.518, 8.45], [2.458, 6.245, 8.179], [3.521, 3.971, 8.967], [2.018, 7.63, 5.737], [4.448, 10.05, 6.576], [4.784, 2.359, 0.924], [0.692, 1.166, 6.509], [6.195, 0.763, 5.029], [4.686, 9.597, 3.358], [1.077, 8.954, 7.778]], "Si": [[4.746, 3.377, 4.97], [3.958, 3.029, 2.163], [4.018, 5.748, 3.469], [7.255, 1.952, 5.29], [1.092, 2.0, 1.926], [9.247, 6.161, 4.657], [1.572, 4.534, 0.925], [4.848, 8.342, 2.303], [9.172, 5.502, 1.829], [0.788, 0.224, 7.843], [8.452, 5.897, 9.144], [9.657, 3.424, 10.339], [0.385, 9.615, 1.653], [5.849, 1.785, 10.198], [1.272, 6.82, 4.546], [5.765, 7.567, 9.757], [2.256, 7.146, 1.657], [5.395, 10.001, 7.909], [7.72, 3.528, 3.546], [3.378, 5.589, 9.371], [7.773, 3.149, 8.229], [8.385, 0.345, 7.193]], "Ta": [[8.741, 8.833, 4.252], [0.479, 0.789, 4.673], [4.26, 0.474, 4.747], [0.995, 7.053, 7.324], [7.919, 8.487, 0.867], [3.566, 2.235, 8.132], [8.316, 1.173, 2.049]]}}, "run_times": ["a learned potential's quench at 7 K/ps in LAMMPS, 4 melts to a run, 4 runs (401 atoms): 5,272 to 5,319 s each on 4 vCPUs (AMD EPYC).", "a learned potential's quench of 6 small cells in LAMMPS (81 atoms): 233 s on 4 vCPUs (AMD EPYC).", "r²SCAN relaxation, 6 runs (75 to 83 atoms): 40 to 82 s each on 16 vCPUs (AMD EPYC, Intel Xeon).", "r²SCAN single point, 6 runs (75 to 83 atoms): 6 to 12 s each on 16 vCPUs (AMD EPYC, Intel Xeon).", "HSE06 single point, 6 runs (75 to 83 atoms): 13 to 23 s each on 16 vCPUs (AMD EPYC)."]}